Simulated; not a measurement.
{"formula": "Rb5GdCr4O16", "space_group": "P2/m", "property": "effective masses", "method": {"name": "r²SCAN without spin–orbit coupling or phonons, as the bare bands' conductivity masses, averaged over each edge's carriers at 300 K", "program": "The DFT code and BoltzTraP2 26.3.1"}, "notes": ["A carrier's mass is the harmonic mean over directions.", "The distance to the next band is the least at one k-point, among the states within 0.1 eV of the edge.", "A density-of-states mass is that of one band with both spins which would hold as many carriers.", "Spin–orbit coupling on its heavy atoms can change the masses markedly.", "The moments are held in their order, which a real crystal may have lost at 300 K. Another order, even of nearly the same energy, can halve or double a heavy mass.", "Values are capped at 50 mₑ. A heavier mass is only rough, and the interpolation's noise can make it far too light.", "Coordinates of k are in the reciprocal axes of the conventional cell.", "The remaining notes are on the crystal's structure and ground state.", "The gap in r²SCAN is typically 20 to 30% too narrow, by our tests.", "r²SCAN can choose the wrong magnetic order, or give one to a crystal that really has none."], "caution": "Some of these results are doubtful; see the notes after them.", "values": {"electron_mass_mₑ": 6.6, "electron_masses_by_direction_mₑ": {"along b": 3.3, "at 10° from a": 8.8, "at 10° from the normal to the ab plane": 26}, "electron_density_of_states_mass_mₑ": 4.7, "effective_density_of_conduction_states_at_300_K_per_cm3": 2.5e+20, "conduction_bottom_at": "zone-boundary point k = (0, 0.5, 0.5)", "distance_to_the_next_conduction_band_of_its_spin_eV": 0.0, "distance_to_the_conduction_bottom_of_the_other_spin_eV": 0.03, "hole_mass_mₑ": 14, "hole_masses_by_direction_mₑ": {"along b": 8.2, "along a": 11, "normal to the ab plane": "over 50"}, "hole_density_of_states_mass_mₑ": 9.0, "effective_density_of_valence_states_at_300_K_per_cm3": 6.8e+20, "valence_top_at": "zone-boundary point k = (0.5, 0, −0.5)", "distance_to_the_next_valence_band_of_its_spin_eV": 0.04, "distance_to_the_valence_top_of_the_other_spin_eV": 0.0}, "structure": {"cell": {"a": 8.018, "b": 5.869, "c": 9.696, "beta": 109.68}, "sites": [["Rb", "1a", 0, 0, 0], ["Rb", "2m", 0.4073, 0, 0.8032], ["Rb", "2n", 0.122, 0.5, 0.7079], ["Gd", "1h", 0.5, 0.5, 0.5], ["Cr", "2m", 0.2095, 0, 0.3989], ["Cr", "2n", 0.2999, 0.5, 0.1035], ["O", "2m", -0.0048, 0, 0.3257], ["O", "2m", 0.2945, 0, 0.272], ["O", "2n", 0.1274, 0.5, 0.1543], ["O", "2n", 0.4824, 0.5, 0.2568], ["O", "4o", 0.2802, 0.2353, 0.5002], ["O", "4o", 0.2981, 0.2762, 0.0034]], "relaxed_in": "r²SCAN", "starting_structure": "a guess, made by putting other elements into another crystal's structure, and relaxing or resizing it with learned potentials"}, "ground_state": {"method": "r²SCAN", "program": "dft", "energy_above_hull_meV_per_atom": 0, "magnetic_order": "ferromagnetic", "kind_of_order_is_decided_in_this_method": false}, "notes_on_the_results": {"notes": ["Holes, whose edge lies at the zone-boundary point k = (0.5, 0, −0.5): 8.25 mₑ along b, 11.3 along a and 230 normal to the ab plane, with a harmonic mean of 14.0. Their density-of-states mass, that of one band with both spins which would hold as many carriers as all their valleys do, is 9.05 mₑ. At the edge's own wavevector, the next band of its spin lies 0.12 eV lower. Among the states within 0.1 eV of the edge, that vertical distance falls to about 0.04 eV. The other spin's edge lies at about the same level.", "The remaining notes are on the crystal's structure and ground state.", "The magnetic order is undecided, since the lowest states are too close to rank with confidence."], "on_the_method": {"known_error": "We have no test on magnets or on bands as narrow as its electrons' and holes', whose masses depend strongly on the functional, and whose real carriers often hop as small polarons."}}, "run_times": {"this_property": ["r²SCAN single point with band energies, 5 runs (26 atoms, 96 k-points, spin-polarised): from 32 s (bands at 39 k-points) to 2.5 min (bands at 320 k-points) on 16 vCPUs, summing to 7.6 min.", "BoltzTraP2, band interpolation and Boltzmann transport (26 atoms, 20 bands, 421 irreducible k-points): 7 s on 4 vCPUs (Intel Xeon).", "Together these used 2.0 vCPU-hours."]}}